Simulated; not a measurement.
{"formula": "CmRhIr", "space_group": "Imma", "property": "magnetic ground state among collinear orders", "method": {"name": "r²SCAN", "program": "dft", "known_error": "On compounds of Ce, Yb and the actinides in our tests, it told rightly whether a magnet has a net moment or is an antiferromagnet in 29 of 41, and gave moments to 30 of 43 that have no magnetic order."}, "notes": ["The moments are spins alone, and a site's is that within a sphere whose radius is about 0.4 of its atom's shortest bond.", "The values with spin–orbit coupling rest on a further run, with no atom moved and the spins started along c. All the others leave it out.", "The polarisation is averaged over about 0.1 eV.", "Nearly all the compounds of Cm from which the hull is built are copies of like elements' compounds, so a missing competing phase is likelier than usual.", "r²SCAN can choose the wrong magnetic order in a metal."], "caution": "Some of these results are doubtful; see the notes after them.", "structure": {"cell": {"a": 5.345, "b": 5.341, "c": 7.59}, "sites": [["Cm", "4e", 0, 0.25, 0.624], ["Rh", "4a", 0, 0, 0], ["Ir", "4c", 0.25, 0.25, 0.25]], "relaxed_in": "r²SCAN", "starting_structure": "a guess, made by putting other elements into another crystal's structure, with its cell estimated from like compounds, by learned potentials and a fit to DFT's volumes"}, "values": {"magnetic_order": "ferromagnetic", "kind_of_order_is_decided_in_this_method": true, "net_moment_μB_per_formula_unit": 6.97, "magnetisation_T": 1.5, "site_moments_μB": {"Cm": 6.88, "Rh": -0.08, "Ir": -0.11}, "spin_polarisation_at_fermi_level_percent": 12, "with_spin_orbit": {"sizes_of_spin_moments_μB": {"Cm": 6.7}, "net_spin_moment_μB_per_formula_unit": 6.83}, "without_it_on_the_same_k_points": {"sizes_of_spin_moments_μB": {"Cm": 6.88}, "net_spin_moment_μB_per_formula_unit": 7.03}, "list_of_orders": [{"order": "parallel spins", "energy_meV_per_magnetic_atom": 0}, {"order": "spins opposed in half of the Cm–Cm pairs at 3.27 Å, all at 3.29 Å and half at 6.30 Å", "energy_meV_per_magnetic_atom": 7.8}, {"order": "spins opposed in all of the Cm–Cm pairs at 3.27 Å, half at 3.29 Å and none at 6.30 Å", "energy_meV_per_magnetic_atom": 10.3}, {"order": "spins opposed in all of the Cm–Cm pairs at 3.27 Å, none at 3.29 Å and all at 6.30 Å", "energy_meV_per_magnetic_atom": 12.4}]}, "ground_state": {"method": "r²SCAN", "program": "dft", "energy_above_hull_meV_per_atom": 0}, "notes_on_the_results": {"notes": ["By their coarse meshes of k-points, the list's energies can be several meV off.", "This is the lowest state found from 11 collinear starts. The list's distances and energies, per Cm, are from rougher runs with fewer k-points, on the structure relaxed from parallel spins. With the full k-points, and relaxed only where that promised a gain, the best other state lies 6.2 meV per Cm higher. The list leaves out further states, from +13.5 up."]}}